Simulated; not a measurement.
{"property": "local vibrational modes of a defect", "host": "monoclinic HfO₂", "formula": "HfO2", "defect": "Ba on a site of Hf paired with Si on a site of Hf", "symbol": "Ba_Hf–Si_Hf", "charge": "-2", "space_group_of_the_host": "P2_1/c", "series": ["Local modes of Si on a site of Hf paired with another defect, in monoclinic HfO₂", "Local modes of Ba_Hf–Si_Hf in monoclinic HfO₂, by charge", "Local modes of Ba_Hf–Si_Hf(-2) across hosts"], "method": "Every value is calculated by DFT, and not measured, in the plane-wave PAW program VASP 6.6.1, and is in the meta-GGA r²SCAN unless it's under another method's name. The cell has 96 sites, on the lattice of r²SCAN in our DFT code, with one mean-value k-point, a cutoff of 500 eV and the PAW files Ba_sv_GW, Hf_sv_GW, O_GW_new and Si. Its charge has a uniform background, and its forces no correction for that. Each run began with a rough one in PBEsol, from neutral atoms, whose mismatch in charge can set off a BRMIX warning there. The form and spin that it starts from were the lowest at this charge in HSE06, in a search of many sites, shapes and spins in our DFT code, on an earlier build, in which this charge is stable for some Fermi levels. That leaves out states whose carrier spreads into the host's bands. Such a search misses a lower form in about 4% of cases. r²SCAN relaxed that start, and moved the light atom (Si#1) by ±0.02 Å along three axes. The other force constants began as the perfect supercell's in r²SCAN, with guessed springs for new bonds. Those that a local mode needs were then calculated, by further moves along it, until at least 95% of it lay along calculated moves. That analysis is by our own code. To compare methods, the screened hybrid HSE06 and the GGAs PBEsol and RPBE were each set to relax the defect in that cell, and to move it there along the highest of those modes, up to three (only the highest of a degenerate set), allowing for a small change in their shape. All keep that one lattice. Each method's own would change its values. There is no dispersion term, spin–orbit coupling, temperature or zero-point expansion of the lattice.", "lab_check": "For modes of heavier atoms, r²SCAN passed a check against 45 measured lines in semiconductors, with none in an oxide. It found no mode for one. Its harmonic values of the rest were 2.0% off on average and 9% at worst, and its changes between defects in one host were 8% off, with the right sign in 269 of the 270 that were over 3%. HSE06 was about 2% off, and PBEsol and RPBE 3 to 4% too low. Over both H and heavier atoms, 45 isotope shifts were 4.6% off. Most of the measured lines were read in abstracts, reviews and tables, and no mode in a gap of the host's bands was among them.", "known_error": "In 95 defects in oxides, nitrides and other crystals with wide gaps, a cell of about twice this size changed local modes by 0.5% on average and 2.6% at most, but for one that relaxed otherwise. A 2×2×2 k-mesh changed those of about 120 defects by 0.2% on average and 3% at most. Harder PAW files at 950 eV changed 115 defects' modes by 0.5% on average and 7% at most. Moving every atom changed three defects' by at most 0.2%. A mode near a band's edge can count as local in one cell and not in another, and one can be missed if it's weakly localised, above all in a gap, or if it lies mostly on a displaced neighbour. Under 1,000 cm⁻¹ HSE06's values, which come from its forces, are now and then rough. ", "definitions": "A local mode here lies outside the perfect crystal's phonon bands (over 1% above their top, or in a gap and 2.5% clear of them), and has at least 30% of its kinetic energy on the light atoms and their neighbours. The defect's other atoms may have modes of their own, which are given apart, and only where they were calculated and lie over 2% above the bands. The point group is that of the atoms within about 3 Å of the defect, to 0.05 Å. Modes that it makes degenerate are given as one, at their mean, since the cell's shape and its k-points can split them, and can lower the point group too. Wavenumbers are harmonic unless they're called anharmonic, and are for each element's commonest isotope. Whether a mode shows in infrared absorption or Raman scattering isn't calculated. A light atom's force constants and own wavenumbers are with every other atom held, along its three principal axes, and aren't lines of a spectrum. Its quartiles are those of the wavenumbers among which its kinetic energy along that axis is shared once all atoms move. Inside the host's bands these are rough, since they rest mostly on the perfect crystal's force constants, and are no sharp lines. A small v is a vacancy.", "structure_in_r²SCAN": {"shape": "One Si lies 0.47 Å from a 7-fold site of Hf, with 5 O at 1.64 to 1.89 Å. One Ba lies 0.52 Å from a 7-fold site of Hf, with 9 O at 2.36 to 3.30 Å. Those two atoms are 3.57 Å apart.", "point_group": "C1", "atoms_Å": {"Si#1": "0.000 0.000 0.000", "O#2": "0.357 1.277 -0.967", "O#3": "1.447 -0.812 0.184", "O#4": "-1.131 -0.973 0.989", "O#5": "0.489 0.963 1.532", "O#6": "-0.809 -0.954 -1.418", "Ba#7": "2.237 2.760 -0.395"}, "largest_force_left_eV/Å": 0.007}, "electrons_in_r²SCAN": {"net_spin_μB": 0, "least_gap_within_one_spin_at_the_k_point_eV": 4.02, "energies_of_other_net_spins_above_it_unrelaxed_eV": {"2 μB": 4.23}}, "top_of_the_host's_phonon_bands_in_r²SCAN": "820 cm⁻¹, from the force constants of a perfect cell of 144 sites. Those lack the long-range field of the longest longitudinal optical waves, which may lie higher, or in a gap. Without that field a gap among the optical bands can also close, and a mode in it then isn't listed.", "local_modes": [{"r²SCAN_wavenumber_cm⁻¹": 896, "degeneracy": 1, "lies": "9% above the host's phonon bands", "motion": "It mainly stretches O#3–Si#1.", "shares_of_its_kinetic_energy": {"O#3": 0.74, "Si#1": 0.13, "O#5": 0.03, "O#2": 0.02}, "moves_for_a_longest_of_1": {"Si#1": "-0.29 0.14 -0.01", "O#2": "0.01 0.13 -0.11", "O#3": "0.80 -0.60 -0.06", "O#4": "-0.04 -0.04 0.04", "O#5": "-0.03 0.12 0.14", "O#6": "-0.01 -0.05 -0.05"}, "changes_of_bonds_with_those_moves": {"Si#1–O#2": 0.12, "Si#1–O#3": 1.29, "Si#1–O#5": 0.18}, "isotopes_in_r²SCAN": [{"change": "³⁰Si in place of ²⁸Si at Si#1", "wavenumber_cm⁻¹": 893, "shift_cm⁻¹": -3.7}, {"change": "¹⁸O in place of ¹⁶O at O#3", "wavenumber_cm⁻¹": 859, "shift_cm⁻¹": -37.4}], "by_method_cm⁻¹": {"r²SCAN": 896, "HSE06": 896, "PBEsol": 863, "RPBE": 877}, "methods'_range_as_%_of_their_mean": 3.8}, {"r²SCAN_wavenumber_cm⁻¹": 880, "degeneracy": 1, "lies": "7% above the host's phonon bands", "motion": "It mainly stretches O#2–Si#1.", "shares_of_its_kinetic_energy": {"O#2": 0.54, "Si#1": 0.31}, "moves_for_a_longest_of_1": {"Si#1": "-0.03 -0.47 0.33", "O#2": "0.12 0.76 -0.64", "O#3": "-0.06 0.04 0.00", "O#4": "0.00 0.05 -0.04", "O#5": "0.00 0.08 0.09", "O#6": "-0.05 -0.02 -0.08"}, "changes_of_bonds_with_those_moves": {"Si#1–O#2": 1.56, "Si#1–O#3": -0.31, "Si#1–O#4": -0.51}, "isotopes_in_r²SCAN": [{"change": "³⁰Si in place of ²⁸Si at Si#1", "wavenumber_cm⁻¹": 871, "shift_cm⁻¹": -9.2}, {"change": "¹⁸O in place of ¹⁶O at O#2", "wavenumber_cm⁻¹": 853, "shift_cm⁻¹": -26.6}], "by_method_cm⁻¹": {"r²SCAN": 880, "HSE06": 880, "PBEsol": 846, "RPBE": 865}, "methods'_range_as_%_of_their_mean": 3.9}], "light_atoms_in_r²SCAN": [{"atom": "Si#1", "neighbours_Å": {"O#2": 1.641, "O#3": 1.669, "O#4": 1.79, "O#5": 1.875, "O#6": 1.891}, "principal_axes": [{"axis": "-0.08 0.83 -0.56", "force_constant_eV/Å²": 41.0, "own_wavenumber_cm⁻¹": 631, "quartiles_cm⁻¹": [380, 560, 880]}, {"axis": "0.99 -0.02 -0.16", "force_constant_eV/Å²": 31.4, "own_wavenumber_cm⁻¹": 552, "quartiles_cm⁻¹": [380, 520, 620]}, {"axis": "-0.14 -0.56 -0.81", "force_constant_eV/Å²": 12.7, "own_wavenumber_cm⁻¹": 352, "quartiles_cm⁻¹": [220, 330, 380]}]}], "bonds_by_method_Å": {"mean from Si#1 to O#2 and O#3": {"r²SCAN": 1.655, "HSE06": 1.655, "PBEsol": 1.672, "RPBE": 1.666}}, "host_crystal": {"primitive_cell_Å": ["5.1136 0.0000 -0.0068", "0.0000 5.1816 0.0000", "-0.8647 0.0000 5.2237"], "supercell_matrices": {"96 sites": [[0, 0, -2], [2, 0, 1], [-1, -2, 0]]}}, "run_times": ["r²SCAN relaxation, force constants and local modes, in VASP, in the small cell (96 atoms): 7,630 s on 16 vCPUs (AMD EPYC).", "HSE06 relaxation and displacements, in VASP, in the small cell (96 atoms): 6,098 s on 32 vCPUs (Intel Xeon).", "PBEsol relaxation and displacements, in VASP, in the small cell (96 atoms): 1,528 s on 16 vCPUs (Intel Xeon).", "RPBE relaxation and displacements, in VASP, in the small cell (96 atoms): 1,837 s on 16 vCPUs (Intel Xeon).", "r²SCAN single point at another spin, in VASP, in the small cell (96 atoms): 263 s on 32 vCPUs (Intel Xeon)."]}